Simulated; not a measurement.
{"series": "On δ-ZnCl₂(100), one Zn atom takes one py after another", "what_changes": "their number", "about": "These values are gathered from the members' own records, and the series may have further members that aren't given here. A pair of members is compared in the methods that have both. The methods disagree on it if two put it in opposite orders, each by more than any stated margin, and it's otherwise too close to tell if one is within that margin. Signs are counted likewise. A percentage is null where the mean size is within the margin. Agreement between methods doesn't show that they're right.", "quantities": [{"quantity": "the energy to take up the last ligand, in eV", "methods_and_checks": ["A model of a step in thermal atomic layer etching. Materials and reagents are varied systematically, so this pair needn't be a known or workable etch. Each value is the energy of its equation's right side less the left, so a large positive one is a very unfavourable step. What isn't in square brackets is a gas. Each gas is the one written molecule, though some would condense or form dimers, as those of Al and Ga do strongly. Plane-wave PAW DFT, with no zero-point terms. Learned potentials proposed the structures, r²SCAN+rVV10 converged them, and any other method is a single point on those. RPBE has no dispersion term, so can put a state that dispersion binds, as it does a large adsorbed molecule, far too high. This sort of step hasn't been checked against measurements on surfaces. With two or more ligands on the atom, one search alone can miss a far lower form. "], "members": [{"member": "1", "note": "[surface] + pyridine → [Zn with 1 py]. py is pyridine.", "r²SCAN+rVV10": -0.87, "HSE06-D3(BJ)": -0.86, "rev-vdW-DF2": -0.79, "RPBE": -0.09, "ωB97M-V": -0.9}, {"member": "2", "note": "[Zn with 1 py] + pyridine → [Zn with 2 py]. With 2 py, 1 of the surface's own Cl has gone to a new site, and that state's energy includes this, on which the methods can differ much. py is pyridine.", "r²SCAN+rVV10": -0.9, "HSE06-D3(BJ)": -0.83, "rev-vdW-DF2": -0.79, "ωB97M-V": -1.0}]}, {"quantity": "the energy for the atom to leave with its ligands, in eV", "methods_and_checks": ["A model of a step in thermal atomic layer etching. Materials and reagents are varied systematically, so this pair needn't be a known or workable etch. Each value is the energy of its equation's right side less the left, so a large positive one is a very unfavourable step. What isn't in square brackets is a gas. Each gas is the one written molecule, though some would condense or form dimers, as those of Al and Ga do strongly. Plane-wave PAW DFT, with no zero-point terms. Learned potentials proposed the structures, r²SCAN+rVV10 converged them, and any other method is a single point on those. RPBE has no dispersion term, so can put a state that dispersion binds, as it does a large adsorbed molecule, far too high. This sort of step hasn't been checked against measurements on surfaces. With two or more ligands on the atom, one search alone can miss a far lower form. "], "members": [{"member": "1", "note": "[Zn with 1 py] → [vacancy] + ZnCl₂(py). In r²SCAN+rVV10 the vacancy can heal by 0.8 eV.", "r²SCAN+rVV10": 2.25, "HSE06-D3(BJ)": 2.33, "rev-vdW-DF2": 1.98, "RPBE": 0.54, "ωB97M-V": 2.27}, {"member": "2", "note": "[Zn with 2 py] → [vacancy] + ZnCl₂(py)₂. With 2 py, 1 of the surface's own Cl has gone to a new site, and that state's energy includes this, on which the methods can differ much. In r²SCAN+rVV10 the vacancy can heal by 0.8 eV.", "r²SCAN+rVV10": 2.16, "HSE06-D3(BJ)": 2.23, "rev-vdW-DF2": 1.9, "ωB97M-V": 2.32}]}, {"quantity": "the energy of the whole removal from this site, in eV", "methods_and_checks": ["A model of a step in thermal atomic layer etching. Materials and reagents are varied systematically, so this pair needn't be a known or workable etch. Each value is the energy of its equation's right side less the left, so a large positive one is a very unfavourable step. What isn't in square brackets is a gas. Each gas is the one written molecule, though some would condense or form dimers, as those of Al and Ga do strongly. Plane-wave PAW DFT, with no zero-point terms. Learned potentials proposed the structures, r²SCAN+rVV10 converged them, and any other method is a single point on those. RPBE has no dispersion term, so can put a state that dispersion binds, as it does a large adsorbed molecule, far too high. This sort of step hasn't been checked against measurements on surfaces. With two or more ligands on the atom, one search alone can miss a far lower form. "], "members": [{"member": "1", "note": "[surface] + pyridine → [vacancy] + ZnCl₂(py). In r²SCAN+rVV10 the vacancy can heal by 0.8 eV.", "r²SCAN+rVV10": 1.38, "HSE06-D3(BJ)": 1.47, "rev-vdW-DF2": 1.19, "RPBE": 0.45, "ωB97M-V": 1.37}, {"member": "2", "note": "[surface] + 2 pyridine → [vacancy] + ZnCl₂(py)₂. In r²SCAN+rVV10 the vacancy can heal by 0.8 eV.", "r²SCAN+rVV10": 0.39, "HSE06-D3(BJ)": 0.53, "RPBE": -0.02, "ωB97M-V": 0.41}]}, {"quantity": "the energy of the whole removal from the bulk crystal, in eV", "methods_and_checks": ["A model of a step in thermal atomic layer etching. Materials and reagents are varied systematically, so this pair needn't be a known or workable etch. Each value is the energy of its equation's right side less the left, so a large positive one is a very unfavourable step. What isn't in square brackets is a gas. Each gas is the one written molecule, though some would condense or form dimers, as those of Al and Ga do strongly. Plane-wave PAW DFT, with no zero-point terms. Learned potentials proposed the structures, r²SCAN+rVV10 converged them, and any other method is a single point on those. RPBE has no dispersion term, so can put a state that dispersion binds, as it does a large adsorbed molecule, far too high. This sort of step hasn't been checked against measurements on surfaces. With two or more ligands on the atom, one search alone can miss a far lower form. "], "members": [{"member": "1", "note": "[Zn's share of the crystal] + pyridine → ZnCl₂(py).", "r²SCAN+rVV10": 0.41, "HSE06-D3(BJ)": 0.47, "rev-vdW-DF2": 0.27, "RPBE": -0.28, "ωB97M-V": 0.41}, {"member": "2", "note": "[Zn's share of the crystal] + 2 pyridine → ZnCl₂(py)₂.", "r²SCAN+rVV10": -0.58, "HSE06-D3(BJ)": -0.47, "rev-vdW-DF2": -0.59, "RPBE": -0.75, "ωB97M-V": -0.54}], "agreement": {"margin": 0.03, "all methods but RPBE": {"on_each_member's_sign": {"agree": 2, "disagree": 0}, "on_each_pair's_order": {"agree": 1, "disagree": 0}}, "all methods": {"on_each_member's_sign": {"agree": 1, "disagree": 1}, "on_each_pair's_order": {"agree": 1, "disagree": 0}}, "HSE06-D3(BJ) against r²SCAN+rVV10": {"on_each_member's_sign": {"agree": 2, "disagree": 0}, "on_each_pair's_order": {"agree": 1, "disagree": 0}, "mean_difference": 0.085, "mean_absolute_difference_as_percent_of_the_mean_size": 17.2, "mean_absolute_difference_in_changes_between_members_as_percent_of_their_mean_size": 5.1}, "rev-vdW-DF2 against r²SCAN+rVV10": {"on_each_member's_sign": {"agree": 2, "disagree": 0}, "on_each_pair's_order": {"agree": 1, "disagree": 0}, "mean_difference": -0.075, "mean_absolute_difference_as_percent_of_the_mean_size": 15.2, "mean_absolute_difference_in_changes_between_members_as_percent_of_their_mean_size": 13.1}, "ωB97M-V against r²SCAN+rVV10": {"on_each_member's_sign": {"agree": 2, "disagree": 0}, "on_each_pair's_order": {"agree": 1, "disagree": 0}, "mean_difference": 0.02, "mean_absolute_difference_as_percent_of_the_mean_size": 4.0, "mean_absolute_difference_in_changes_between_members_as_percent_of_their_mean_size": 4.0}, "RPBE against r²SCAN+rVV10": {"on_each_member's_sign": {"agree": 1, "disagree": 1}, "on_each_pair's_order": {"agree": 1, "disagree": 0}, "mean_difference": -0.43, "mean_absolute_difference_as_percent_of_the_mean_size": 86.9, "mean_absolute_difference_in_changes_between_members_as_percent_of_their_mean_size": 52.5}}}]}